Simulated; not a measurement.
{"formula": "Sr3Si2B6O16", "space_group": "P-1", "property": "Bader charges", "method": {"name": "r²SCAN, with Bader's analysis of the density", "program": "our DFT code", "known_error": "In our tests on over 100 crystals, our DFT code's and VASP's mean charges of an element differed by 0.01 e in the median, and by about 0.3 e at most, in perchlorates, where our DFT code's match a calculation with all the electrons."}, "notes": ["Sites are numbered by element in the order of the structure's list, and are given only where an element's atoms differ by 0.05 e or more.", "A Bader charge is not an oxidation state: in a salt it's usually smaller, and in an alloy it also counts how the atoms share the space.", "Our own script averages the atoms' charges, and gives any maximum of the density on a bond between two like atoms of a non-metal or metalloid to those atoms.", "The remaining notes are on the crystal's structure and ground state.", "The gap in r²SCAN is typically 20 to 30% too narrow, by our tests."], "structure": {"cell": {"a": 4.943, "b": 7.312, "c": 8.329, "alpha": 76.55, "beta": 77.62, "gamma": 89.26}, "sites": [["Sr", "1a", 0, 0, 0], ["Sr", "2i", 0.0981, 0.5931, 0.7495], ["Si", "2i", 0.2894, 0.1855, 0.5538], ["B", "2i", 0.2775, 0.7434, 0.3068], ["B", "2i", 0.4667, 0.0867, 0.246], ["B", "2i", 0.4659, 0.3121, 0.9624], ["O", "2i", 0.0243, 0.3008, 0.6222], ["O", "2i", 0.1903, 0.3229, 0.9865], ["O", "2i", 0.2757, 0.1775, 0.363], ["O", "2i", 0.2866, 0.9794, 0.6822], ["O", "2i", 0.3332, 0.9352, 0.2039], ["O", "2i", 0.3628, 0.6109, 0.1963], ["O", "2i", 0.403, 0.7723, 0.909], ["O", "2i", 0.4226, 0.7069, 0.4483]], "relaxed_in": "r²SCAN", "starting_structure": "a guess, made by putting other elements into another crystal's structure, and relaxing or resizing it with learned potentials"}, "values": {"mean_charges_e": {"Sr": 1.69, "Si": 3.33, "B": 2.44, "O": -1.65}, "charges_of_unlike_sites_e": {"O1": -1.66, "O2": -1.6, "O3": -1.66, "O4": -1.66, "O5": -1.64, "O6": -1.65, "O7": -1.64, "O8": -1.66}, "mean_basin_volumes_Å3": {"Sr": 16.5, "Si": 2.7, "B": 1.3, "O": 14.0}}, "ground_state": {"method": "r²SCAN", "program": "our DFT code", "energy_above_hull_meV_per_atom": 0, "magnetic_order": "none"}, "run_times": {"this_property": ["Our DFT code, r²SCAN single point with Bader charges (27 atoms, 144 k-points): 24 s on 16 vCPUs (AMD EPYC)."]}}